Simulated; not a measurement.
{"formula": "FrNaPbF6", "space_group": "P312", "property": "Bader charges", "method": {"name": "r²SCAN, with Bader's analysis of the density", "program": "our DFT code", "known_error": "In our tests on over 100 crystals, our DFT code's and VASP's mean charges of an element differed by 0.01 e in the median, and by about 0.3 e at most, in perchlorates, where our DFT code's match a calculation with all the electrons."}, "notes": ["A Bader charge is not an oxidation state: in a salt it's usually smaller, and in an alloy it also counts how the atoms share the space.", "Our own script averages the atoms' charges, and gives any maximum of the density on a bond between two like atoms of a non-metal or metalloid to those atoms.", "The values leave out spin–orbit coupling.", "The remaining notes are on the crystal's structure and ground state.", "Nearly all the compounds of Fr from which the hull is built are copies of like elements' compounds, so a missing competing phase is likelier than usual.", "The gap of a halide in r²SCAN is typically 25 to 35% too narrow, by our tests.", "With spin–orbit coupling a gap in r²SCAN is usually too narrow, so it needn't be nearer the real one than the gap without."], "values": {"mean_charges_e": {"Fr": 0.97, "Na": 0.91, "Pb": 2.48, "F": -0.73}, "mean_basin_volumes_Å3": {"Fr": 43.0, "Na": 8.4, "Pb": 13.3, "F": 18.5}}, "structure": {"cell": {"a": 5.938, "c": 6.505}, "sites": [["Fr", "1a", 0, 0, 0], ["Na", "1d", "1/3", "2/3", 0.5], ["Pb", "1f", "2/3", "1/3", 0.5], ["F", "6l", 0.3981, 0.0285, 0.6815]], "relaxed_in": "r²SCAN", "starting_structure": "a guess, made by putting other elements into another crystal's structure, with its cell estimated from like compounds, by learned potentials and a fit to DFT's volumes"}, "ground_state": {"method": "r²SCAN", "program": "our DFT code", "energy_above_hull_meV_per_atom": 23, "magnetic_order": "none"}, "notes_on_the_results": {"notes": ["The basins leave out 12% of the cell, where the density is under 0.001 electrons per bohr³."]}, "run_times": {"this_property": ["Our DFT code, r²SCAN single point with Bader charges (9 atoms, 294 k-points): 30 s on 4 vCPUs (Intel Xeon)."]}}